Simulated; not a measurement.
{"step": "Ni(tmeda)* → Ni(CH3N(CH2)CH2CH2N(CH3)CH3)* + H*", "abbreviations": {"tmeda": "tetramethylethylenediamine, C6H16N2"}, "face": "Ni₂Al₃(10-11)", "method": "r²SCAN+rVV10 single points in two plane-wave PAW programs, our DFT code and VASP 6.6.1 (at 600 eV, mostly on its GW or hard potentials, with real-space projectors and from a rough start in RPBE), on a saddle and the minima on its two sides, as rev-vdW-DF2 made them from a learned potential's path. They share the slab of 90 atoms, the k-mesh and the smearing. Both values are without spin, so that they can be compared. rev-vdW-DF2 found no moment at the saddle, though r²SCAN may have a lower, magnetic state. The minima needn't be the lowest states of the reactants and products, and a star marks what is adsorbed. This tests the programs, and says nothing of the functional's own error.", "bonded": {"before": "Ni to 4 Al", "top": "Ni to 4 Al; C to 1 Al; H to 2 Al", "after": "Ni to 4 Al; C to 1 Al; H to 1 Al"}, "top_above_the_minimum_before_it_eV": {"our DFT code": 1.473, "VASP": 1.468, "difference": "0.005 eV, 0.3% of their mean size"}, "top_above_the_minimum_after_it_eV": {"our DFT code": 1.603, "VASP": 1.602, "difference": "0.001 eV, 0.1% of their mean size"}, "run_times": ["r²SCAN+rVV10 single point on a slab in our DFT code, with a search for lower electronic states, 3 runs (115 atoms): 159 to 309 s each on 16 vCPUs (AMD EPYC, Intel Xeon)."]}